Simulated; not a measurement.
{"formula": "Ba2ReO3N", "space_group": "Cmcm", "property": "magnetic ground state among collinear orders", "method": {"name": "r²SCAN", "program": "dft", "known_error": "On oxides and halides that come out as metals without a U in our tests, it told rightly whether a magnet has a net moment or is an antiferromagnet in 25 of 44, and gave moments to 32 of 38 that have no magnetic order. Its competing phases and elements may have used any of our builds. Put on one zero, their energies agreed within 0.13 meV per atom in nine of ten, but about one magnetic run in fifty ended in another state."}, "notes": ["The moments are spins alone, and a site's is that within a sphere whose radius is about 0.4 of its atom's shortest bond.", "A label such as O2 counts that element's sites, in the structure's order.", "The values with spin–orbit coupling rest on a further run, with no atom moved and the spins started along c. All the others leave it out.", "Without a U, r²SCAN can turn an insulating oxide or halide with moments into a metal.", "r²SCAN can give a metal moments that are too large, or that the real one lacks, and can choose the wrong order."], "caution": "Some of these results are doubtful; see the notes after them.", "structure": {"cell": {"a": 13.629, "b": 5.638, "c": 5.602}, "sites": [["Ba", "8g", 0.1474, 0.2361, 0.25], ["Re", "4c", 0, 0.721, 0.25], ["O", "4a", 0, 0, 0], ["O", "8g", 0.1521, 0.7494, 0.25], ["N", "4b", 0, 0.5, 0]], "relaxed_in": "r²SCAN", "starting_structure": "a guess, made by putting other elements into another crystal's structure, and relaxing or resizing it with learned potentials"}, "values": {"magnetic_order": "ferromagnetic", "kind_of_order_is_decided_in_this_method": false, "net_moment_μB_per_formula_unit": 0.51, "magnetisation_T": 0.056, "site_moments_μB": {"Re": 0.22, "O2": 0.04, "N": -0.04}, "spin_polarisation_at_fermi_level_percent": -85, "with_spin_orbit": {"sizes_of_spin_moments_μB": {"Re": 0.17}, "net_spin_moment_μB_per_formula_unit": 0.41}, "without_it_on_the_same_k_points": {"sizes_of_spin_moments_μB": {"Re": 0.23}, "net_spin_moment_μB_per_formula_unit": 0.56}, "list_of_orders": [{"order": "parallel spins", "energy_meV_per_magnetic_atom": 0}, {"order": "spins opposed in none of the Re–Re pairs at 3.75 Å, none at 4.21 Å and all at 7.37 Å", "energy_meV_per_magnetic_atom": 0.7}, {"order": "spins opposed in half of the Re–Re pairs at 3.75 Å, half at 4.21 Å and half at 7.37 Å (0.3 μB on Re)", "energy_meV_per_magnetic_atom": 7.9}, {"order": "spins opposed in half of the Re–Re pairs at 3.75 Å, half at 4.21 Å and 1/4 at 7.37 Å", "energy_meV_per_magnetic_atom": 10.1}]}, "ground_state": {"method": "r²SCAN", "program": "dft", "energy_above_hull_meV_per_atom": 0}, "notes_on_the_results": {"notes": ["By their coarse meshes of k-points, the list's energies can be several meV off.", "The polarisation is averaged over about 0.1 eV, and is negative since it favours the minority spin.", "The magnetic order is undecided, since the lowest states are too close to rank with confidence. One of them has opposed spins and no net moment, and the values are for another. The pairs that O or N bridges at over 140° are Re–N–Re at 3.75 Å (180°); and Re–O–Re at 4.21 Å (180°).", "This is the lowest state found from ten collinear starts. The list's distances and energies, per Re, are from rougher runs with fewer k-points, on the structure relaxed from parallel spins. The list leaves out further states, from +10.1 up."]}}